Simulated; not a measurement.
{"formula": "FrTl3Br8", "space_group": "P-3m1", "property": "orbital make-up of the electronic states", "method": {"name": "r²SCAN+rVV10, with Löwdin's projections of the states", "program": "our DFT code", "known_error": "In our tests on 61 crystals, our DFT code and VASP agreed within 0.05 eV on a centre and 1 point on a share nine times in ten, but another choice of orbitals often changes a share by 10 to 60% of itself, and typically moves a centre by 0.1 eV, or by 0.3 for an early metal's d and 0.7 for a metal's p."}, "notes": ["Our DFT code projects the states on free atoms' orbitals, made orthogonal by Löwdin's method, and our own script averages over energy, so counts and shares are approximate.", "A shell's centre is the mean energy of the middle 80% of its filled states, over all its element's atoms, and its marks are the means around their 10% and 90% points. Its count includes its share of the bonds, so a formally empty shell has one too.", "Energies are from the valence-band top, and states are counted down to −17 eV. A shell may have gaps between its marks, so its centre is a mean and needn't be a level. Weight in a distant band can pull a mark far out, and the centre too.", "The shares of the highest filled and the lowest empty state are means over any states that are degenerate with them. Those within 0.3 eV can differ, since a flatter band nearby can outweigh that state.", "The rest of the states lies in shells that aren't named, such as most elements' outer s, or in no orbital, as between the atoms. Most metals' empty p shells aren't projected on, so their neighbours' counts and shares take in part of that weight.", "These states are calculated without spin–orbit coupling, which would split Br 4p and Tl 6p.", "The remaining notes are on the crystal's structure and ground state.", "Nearly all the compounds of Fr from which the hull is built are copies of like elements' compounds, so a missing competing phase is likelier than usual.", "The gap of a halide in r²SCAN+rVV10 is typically 25 to 35% too narrow, by our tests."], "structure": {"cell": {"a": 7.96, "c": 10.768}, "sites": [["Fr", "1a", 0, 0, 0], ["Tl", "1b", 0, 0, 0.5], ["Tl", "2d", "1/3", "2/3", 0.1901], ["Br", "2d", "1/3", "2/3", 0.9516], ["Br", "6i", 0.1583, 0.8417, 0.2793]], "relaxed_in": "r²SCAN+rVV10", "starting_structure": "a guess, made by putting other elements into another crystal's structure, with its cell estimated from like compounds, by learned potentials and a fit to DFT's volumes"}, "values": {"filled_shells": {"Tl 6s": {"electrons_per_atom": 1.4, "centre_eV": -4.49, "lower_mark_eV": -8.7, "upper_mark_eV": -1.2}, "Tl 6p": {"electrons_per_atom": 1.2, "centre_eV": null, "lower_mark_eV": null, "upper_mark_eV": -1.1}, "Br 4p": {"electrons_per_atom": 5.4, "centre_eV": -0.93, "lower_mark_eV": -2.9, "upper_mark_eV": -0.3}}, "shares_within_0.3_eV_of_the_valence_band_top_percent": {"Br 4p": 92, "Tl 6s": 6, "Tl 6p": 1, "the rest": 2}, "shares_within_0.3_eV_of_the_conduction_band_bottom_percent": {"Br 4p": 41, "Tl 6s": 36, "Tl 6p": 15, "the rest": 9}, "shares_of_the_highest_filled_state_percent": {"Br 4p": 75, "Tl 6s": 21, "Tl 6p": 1, "the rest": 2}, "shares_of_the_lowest_empty_state_percent": {"Br 4p": 37, "Tl 6s": 36, "Tl 6p": 17, "the rest": 10}}, "ground_state": {"method": "r²SCAN+rVV10", "program": "our DFT code", "energy_above_hull_meV_per_atom": 94, "magnetic_order": "none"}, "notes_on_the_results": {"notes": ["Part of Tl 6p lies far down, among the s bands, which pull its lower mark down to −13.7 eV, and can pull its centre too, which comes out at −4.80 eV, so neither is given as a value."]}, "run_times": {"this_property": ["Our DFT code, r²SCAN+rVV10 single point with density of states (12 atoms, 48 k-points, 384-point k-mesh for the density of states): 46 s on 16 vCPUs (Intel Xeon)."]}}